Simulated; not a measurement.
{"series": "On fluorinated α-Al₂O₃(0001), with 10.2 F per nm², one Al atom takes one PMe₃ after another", "what_changes": "their number", "about": "These values are gathered from the members' own records, and the series may have further members that aren't given here. A pair of members is compared in the methods that have both. The methods disagree on it if two put it in opposite orders, each by more than any stated margin, and it's otherwise too close to tell if one is within that margin. Signs are counted likewise. A percentage is null where the mean size is within the margin. Agreement between methods doesn't show that they're right.", "quantities": [{"quantity": "the energy to take up the last ligand, in eV", "methods_and_checks": ["A model of a step in thermal atomic layer etching. Materials and reagents are varied systematically, so this pair needn't be a known or workable etch. Each value is the energy of its equation's right side less the left, so a large positive one is a very unfavourable step. What isn't in square brackets is a gas. Each gas is the one written molecule, though some would condense or form dimers, as those of Al and Ga do strongly. Plane-wave PAW DFT, with no zero-point terms. Learned potentials proposed the structures, r²SCAN+rVV10 converged them, and any other method is a single point on those. RPBE has no dispersion term, so can put a state that dispersion binds, as it does a large adsorbed molecule, far too high. This sort of step hasn't been checked against measurements on surfaces. With two or more ligands on the atom, one search alone can miss a far lower form. "], "members": [{"member": "1", "note": "[surface] + PMe₃ → [Al with 1 PMe₃]. It starts from a rebuilt surface, 0.97 eV below the prepared one in r²SCAN+rVV10, in which the Al atom has moved 5.5 Å and has 3 F and 3 O as neighbours. With 1 PMe₃, 1 of the surface's own F has gone to a new site, and that state's energy includes this, on which the methods can differ much. PMe₃ is trimethylphosphine. By a learned potential, the surface with 1 PMe₃ on its Al atom is metastable by about 0.3 eV. Its own record lists a doubt.", "r²SCAN+rVV10": -1.93, "HSE06-D3(BJ)": -2.04, "rev-vdW-DF2": -1.74, "RPBE": -0.97, "ωB97M-V": -1.83}, {"member": "2", "note": "[Al with 1 PMe₃] + PMe₃ → [Al with 2 PMe₃]. It starts from a rebuilt surface, 0.97 eV below the prepared one in r²SCAN+rVV10, in which the Al atom has moved 5.5 Å and has 3 F and 3 O as neighbours. With 1 PMe₃, 1 of the surface's own F has gone to a new site, and that state's energy includes this, on which the methods can differ much. PMe₃ is trimethylphosphine. By a learned potential, the surface with 2 PMe₃ on its Al atom is metastable by about 1.2 eV. Its own record lists a doubt.", "r²SCAN+rVV10": -0.14, "HSE06-D3(BJ)": -0.27, "rev-vdW-DF2": -0.05, "RPBE": 0.75, "ωB97M-V": -0.1}], "agreement": {"margin": 0.03, "all methods but RPBE": {"on_each_member's_sign": {"agree": 2, "disagree": 0}, "on_each_pair's_order": {"agree": 1, "disagree": 0}}, "all methods": {"on_each_member's_sign": {"agree": 1, "disagree": 1}, "on_each_pair's_order": {"agree": 1, "disagree": 0}}, "HSE06-D3(BJ) against r²SCAN+rVV10": {"on_each_member's_sign": {"agree": 2, "disagree": 0}, "on_each_pair's_order": {"agree": 1, "disagree": 0}, "mean_difference": -0.12, "mean_absolute_difference_as_percent_of_the_mean_size": 11.6, "mean_absolute_difference_in_changes_between_members_as_percent_of_their_mean_size": 1.1}, "rev-vdW-DF2 against r²SCAN+rVV10": {"on_each_member's_sign": {"agree": 2, "disagree": 0}, "on_each_pair's_order": {"agree": 1, "disagree": 0}, "mean_difference": 0.14, "mean_absolute_difference_as_percent_of_the_mean_size": 13.5, "mean_absolute_difference_in_changes_between_members_as_percent_of_their_mean_size": 5.6}, "ωB97M-V against r²SCAN+rVV10": {"on_each_member's_sign": {"agree": 2, "disagree": 0}, "on_each_pair's_order": {"agree": 1, "disagree": 0}, "mean_difference": 0.07, "mean_absolute_difference_as_percent_of_the_mean_size": 6.8, "mean_absolute_difference_in_changes_between_members_as_percent_of_their_mean_size": 3.4}, "RPBE against r²SCAN+rVV10": {"on_each_member's_sign": {"agree": 1, "disagree": 1}, "on_each_pair's_order": {"agree": 1, "disagree": 0}, "mean_difference": 0.925, "mean_absolute_difference_as_percent_of_the_mean_size": 89.4, "mean_absolute_difference_in_changes_between_members_as_percent_of_their_mean_size": 3.9}}}, {"quantity": "the energy for the atom to leave with its ligands, in eV", "methods_and_checks": ["A model of a step in thermal atomic layer etching. Materials and reagents are varied systematically, so this pair needn't be a known or workable etch. Each value is the energy of its equation's right side less the left, so a large positive one is a very unfavourable step. What isn't in square brackets is a gas. Each gas is the one written molecule, though some would condense or form dimers, as those of Al and Ga do strongly. Plane-wave PAW DFT, with no zero-point terms. Learned potentials proposed the structures, r²SCAN+rVV10 converged them, and any other method is a single point on those. RPBE has no dispersion term, so can put a state that dispersion binds, as it does a large adsorbed molecule, far too high. This sort of step hasn't been checked against measurements on surfaces. With two or more ligands on the atom, one search alone can miss a far lower form. "], "members": [{"member": "1", "note": "[Al with 1 PMe₃] → [vacancy] + AlF₃(PMe₃). It starts from a rebuilt surface, 0.97 eV below the prepared one in r²SCAN+rVV10, in which the Al atom has moved 5.5 Å and has 3 F and 3 O as neighbours. With 1 PMe₃, 1 of the surface's own F has gone to a new site, and that state's energy includes this, on which the methods can differ much. By a learned potential, the surface with 1 PMe₃ on its Al atom is metastable by about 0.3 eV. Its own record lists a doubt.", "r²SCAN+rVV10": 4.7, "HSE06-D3(BJ)": 4.66, "rev-vdW-DF2": 4.13, "RPBE": 2.52, "ωB97M-V": 4.6}, {"member": "2", "note": "[Al with 2 PMe₃] → [vacancy] + AlF₃(PMe₃)₂. It starts from a rebuilt surface, 0.97 eV below the prepared one in r²SCAN+rVV10, in which the Al atom has moved 5.5 Å and has 3 F and 3 O as neighbours. By a learned potential, the surface with 2 PMe₃ on its Al atom is metastable by about 1.2 eV. Its own record lists a doubt.", "r²SCAN+rVV10": 4.19, "HSE06-D3(BJ)": 4.29, "rev-vdW-DF2": 3.62, "RPBE": 1.48, "ωB97M-V": 4.12}], "agreement": {"margin": 0.03, "all methods but RPBE": {"on_each_member's_sign": {"agree": 2, "disagree": 0}, "on_each_pair's_order": {"agree": 1, "disagree": 0}}, "all methods": {"on_each_member's_sign": {"agree": 2, "disagree": 0}, "on_each_pair's_order": {"agree": 1, "disagree": 0}}, "HSE06-D3(BJ) against r²SCAN+rVV10": {"on_each_member's_sign": {"agree": 2, "disagree": 0}, "on_each_pair's_order": {"agree": 1, "disagree": 0}, "mean_difference": 0.03, "mean_absolute_difference_as_percent_of_the_mean_size": 1.6, "mean_absolute_difference_in_changes_between_members_as_percent_of_their_mean_size": 27.5}, "rev-vdW-DF2 against r²SCAN+rVV10": {"on_each_member's_sign": {"agree": 2, "disagree": 0}, "on_each_pair's_order": {"agree": 1, "disagree": 0}, "mean_difference": -0.57, "mean_absolute_difference_as_percent_of_the_mean_size": 12.8, "mean_absolute_difference_in_changes_between_members_as_percent_of_their_mean_size": 0.0}, "ωB97M-V against r²SCAN+rVV10": {"on_each_member's_sign": {"agree": 2, "disagree": 0}, "on_each_pair's_order": {"agree": 1, "disagree": 0}, "mean_difference": -0.085, "mean_absolute_difference_as_percent_of_the_mean_size": 1.9, "mean_absolute_difference_in_changes_between_members_as_percent_of_their_mean_size": 5.9}, "RPBE against r²SCAN+rVV10": {"on_each_member's_sign": {"agree": 2, "disagree": 0}, "on_each_pair's_order": {"agree": 1, "disagree": 0}, "mean_difference": -2.45, "mean_absolute_difference_as_percent_of_the_mean_size": 55.0, "mean_absolute_difference_in_changes_between_members_as_percent_of_their_mean_size": 103.9}}}, {"quantity": "the energy of the whole removal from this site, in eV", "methods_and_checks": ["A model of a step in thermal atomic layer etching. Materials and reagents are varied systematically, so this pair needn't be a known or workable etch. Each value is the energy of its equation's right side less the left, so a large positive one is a very unfavourable step. What isn't in square brackets is a gas. Each gas is the one written molecule, though some would condense or form dimers, as those of Al and Ga do strongly. Plane-wave PAW DFT, with no zero-point terms. Learned potentials proposed the structures, r²SCAN+rVV10 converged them, and any other method is a single point on those. RPBE has no dispersion term, so can put a state that dispersion binds, as it does a large adsorbed molecule, far too high. This sort of step hasn't been checked against measurements on surfaces. With two or more ligands on the atom, one search alone can miss a far lower form. "], "members": [{"member": "1", "note": "[surface] + PMe₃ → [vacancy] + AlF₃(PMe₃). It starts from a rebuilt surface, 0.97 eV below the prepared one in r²SCAN+rVV10, in which the Al atom has moved 5.5 Å and has 3 F and 3 O as neighbours. Its own record lists a doubt.", "r²SCAN+rVV10": 2.78, "HSE06-D3(BJ)": 2.62, "rev-vdW-DF2": 2.38, "RPBE": 1.55, "ωB97M-V": 2.77}, {"member": "2", "note": "[surface] + 2 PMe₃ → [vacancy] + AlF₃(PMe₃)₂. It starts from a rebuilt surface, 0.97 eV below the prepared one in r²SCAN+rVV10, in which the Al atom has moved 5.5 Å and has 3 F and 3 O as neighbours. Its own record lists a doubt.", "r²SCAN+rVV10": 2.12, "HSE06-D3(BJ)": 1.99, "rev-vdW-DF2": 1.82, "RPBE": 1.26, "ωB97M-V": 2.18}], "agreement": {"margin": 0.03, "all methods but RPBE": {"on_each_member's_sign": {"agree": 2, "disagree": 0}, "on_each_pair's_order": {"agree": 1, "disagree": 0}}, "all methods": {"on_each_member's_sign": {"agree": 2, "disagree": 0}, "on_each_pair's_order": {"agree": 1, "disagree": 0}}, "HSE06-D3(BJ) against r²SCAN+rVV10": {"on_each_member's_sign": {"agree": 2, "disagree": 0}, "on_each_pair's_order": {"agree": 1, "disagree": 0}, "mean_difference": -0.145, "mean_absolute_difference_as_percent_of_the_mean_size": 5.9, "mean_absolute_difference_in_changes_between_members_as_percent_of_their_mean_size": 4.5}, "rev-vdW-DF2 against r²SCAN+rVV10": {"on_each_member's_sign": {"agree": 2, "disagree": 0}, "on_each_pair's_order": {"agree": 1, "disagree": 0}, "mean_difference": -0.35, "mean_absolute_difference_as_percent_of_the_mean_size": 14.3, "mean_absolute_difference_in_changes_between_members_as_percent_of_their_mean_size": 15.2}, "ωB97M-V against r²SCAN+rVV10": {"on_each_member's_sign": {"agree": 2, "disagree": 0}, "on_each_pair's_order": {"agree": 1, "disagree": 0}, "mean_difference": 0.025, "mean_absolute_difference_as_percent_of_the_mean_size": 1.4, "mean_absolute_difference_in_changes_between_members_as_percent_of_their_mean_size": 10.6}, "RPBE against r²SCAN+rVV10": {"on_each_member's_sign": {"agree": 2, "disagree": 0}, "on_each_pair's_order": {"agree": 1, "disagree": 0}, "mean_difference": -1.04, "mean_absolute_difference_as_percent_of_the_mean_size": 42.7, "mean_absolute_difference_in_changes_between_members_as_percent_of_their_mean_size": 56.1}}}]}